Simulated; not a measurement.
{"reaction": "SnCl4 + SiHCl → Sn(SiHCl2)Cl3", "what": "Insertion in the gas: SiHCl inserts into the Sn–Cl bond.", "about": "One reaction of two uncharged molecules in the gas. The first is a precursor for atomic layer or chemical vapour deposition, a fragment of one or the product of its earlier exchanges, and the other a co-reactant, etchant, by-product or radical that it may meet. Such reactions run where doses overlap, and are only analogues of those on a surface. The reaction was listed by rule, so the same pair may react faster in another way, and its molecules may never have been made. Each is taken as a monomer, though some, such as BH3 and many of Al's, dimerise. Formulas show which atoms are joined, and no multiple bonds.", "method": {"program": "PySCF 2.15.1, in Gaussian basis sets with density fitting. Elements beyond Kr have scalar-relativistic core potentials, and lighter ones no relativity.", "search": "The learned potential OrbMol-v2 searched each molecule's shapes, conformers and spins. It sought the path from random guesses with the bonds half made, and by drawing the free molecules together, and followed each saddle down on both sides. Isomers of one complex are taken to interconvert freely.", "structures": "The lowest few forms of each molecule and the lowest path's saddles were relaxed in ωB97X-D3(BJ), in def2-TZVP with def2-SVP on C and H. So were that path's intermediates, and the reactants' complex and the deepest one where the potential binds them by over 34 kJ/mol, in one whole spin. That functional also gave the harmonic vibrations (by finite differences), the dipoles, the Mayer bond orders and the Hirshfeld charges, whose free atoms are spherical, spin-restricted Hartree–Fock ones.", "energies": "Single points on those structures in def2-TZVPD, with no counterpoise correction. ωB97M-V is the main method, and each molecule has the spin that is lowest in it. Open shells are unrestricted, and so is a singlet saddle, pair's complex or molecule with a partly filled d shell, where ωB97X-D3(BJ) finds that lower. Those states were tested for stability only in that functional, from which the others start. The d⁰ molecules of Cr, Ru and Os were tested too, unless a doubt says otherwise, but are taken as open shells only where all four functionals prefer that by 8 kJ/mol or more, since exact exchange favours it. Other singlet molecules are restricted and untested. r²SCAN has no exact exchange, and usually puts barriers too low. Spin–orbit coupling is left out, but for the levels of free O, OH and halogen atoms, which are from separate first-order PBE0 runs in our DFT code.", "CCSD(T)": "On restricted Hartree–Fock orbitals with a frozen core, in def2-TZVPP, plus MP2's change on going to def2-QZVPP. It isn't extrapolated to a complete basis. Transition metals' outer s and p shells, and the d shells of Ga to Br and In to I, are correlated in these valence bases with no counterpoise correction, which overbinds their saddles and complexes (by up to 26 kJ/mol, or 39%, in a few tests in MP2).", "thermal_terms": "Ideal gases at 1 bar, of rigid rotors with unscaled harmonic vibrations, each in one conformer. The entropy of modes under about 100 cm⁻¹ is damped by Grimme's formula. All the methods share these terms."}, "known_errors": ["Against measurements on small molecules, ωB97M-V missed three of our five marks. Its reaction enthalpies are off by 7 kJ/mol on average (8%) in 27 cases with no transition metal, which passed, and by 20 (24%) in 14 with one, which missed. Its 16 rates of abstraction are off threefold on average, which passed. Its 12 other rates are off twentyfold, and their changes between like cases by 106%, which missed. The worst are its only two of transition metals: Ti(NMe2)4 with NH3 is ten million times too slow, for no known reason, and Fe(CO)4 with H2, which changes spin, 20,000 times too fast. Its 20 activation energies are off by 7 kJ/mol (42%), which missed. In that order CCSD(T), which lacks that Ti case, is off by 6%, 16%, elevenfold, eightfold and 21%. Four more cases have no calculated rate. Nearly all the rates are of silanes and germanes, and none is of Mo, W, Ru, Rh or Ir, nor of an exchange between centres, a silylation, an addition to an oxo or a transfer of O.", "In 47 random cases with a rate, most of them small, a separate search from other random starts gave one over ten times higher in 1 (2%), by 300,000 times, and over ten times lower in 2.", "DFT refines only the potential's lowest saddle for a stage, unless that fails. "], "molecules": {"SnCl4": {"spin": "singlet", "reacting_bonds": ["Sn–Cl 2.28 Å, order 1.04"], "charges_e": ["Sn +0.56"], "dipole_D": 0.02, "symmetry_number": 12}, "SiHCl": {"spin": "singlet", "dipole_D": 1.05, "symmetry_number": 1}, "Sn(SiHCl2)Cl3": {"spin": "singlet", "reacting_bonds": ["Sn–Si 2.53 Å, order 0.84", "Si–Cl 2.03 Å, order 1.22"], "charges_e": ["Sn +0.43", "Si +0.28"], "dipole_D": 2.95, "symmetry_number": 1}}, "the_parted_bond_in_the_product": "Sn–Cl 3.67 Å, order 0.03", "reaction_enthalpy_at_298_K_kJ_mol": {"ωB97M-V": -226.9, "PW6B95-D3(BJ)": -237.0, "PBE0-D3(BJ)": -251.0, "r²SCAN-D4": -253.2, "CCSD(T)": -229.3, "range": "26.3 kJ/mol, 11% of their mean size", "signs": "agree"}, "of_which_zero_point_kJ_mol": 10.6, "reaction_entropy_at_298_K_J_mol_K": -150.4, "ωB97M-V_reaction_free_energy_at_1_bar_kJ_mol": {"100 °C": -169.9, "200 °C": -153.5, "300 °C": -137.2, "400 °C": -120.9}, "paths": [{"whole_spin": "singlet", "tries": 192, "path": "The lowest found, which DFT didn't confirm whole, so it has no rate. A lower one may exist.", "stages": [{"no_saddle_in_DFT": "The potential has one between the reactants' complex and the product. DFT converged one from it, but its descents didn't reach those minima.", "electronic_energy_of_the_potentials_saddle_over_the_free_reactants_kJ_mol": {"ωB97M-V": -24.3, "PW6B95-D3(BJ)": -30.1, "PBE0-D3(BJ)": -34.1, "r²SCAN-D4": -32.9, "range": "9.8 kJ/mol, 32% of their mean size", "signs": "agree"}}]}], "run_times": ["search over shapes, conformers and spins, with the learned potential OrbMol-v2, 3 runs (3 to 8 atoms): 13 to 20 s each on 4 vCPUs (AMD EPYC, Intel Xeon).", "ωB97X-D3(BJ) relaxations and vibrations, and single points in four functionals, in PySCF, 2 runs (5 to 8 atoms): 148 to 650 s each on 8 vCPUs (AMD EPYC, Intel Xeon).", "ωB97X-D3(BJ) relaxations and vibrations, and single points in four functionals, in PySCF (3 atoms): 33 s on 4 vCPUs (AMD EPYC).", "search for a reaction's path, with the learned potential OrbMol-v2, 2 runs (8 atoms): 153 to 229 s each on 16 vCPUs (AMD EPYC).", "ωB97X-D3(BJ) saddle search and vibrations, and single points in four functionals, in PySCF (8 atoms): 7,342 s on 8 vCPUs (AMD EPYC).", "CCSD(T) in a triple-zeta basis, and MP2 in that and a quadruple-zeta one, in PySCF (5 atoms): 290 s on 8 vCPUs (AMD EPYC).", "CCSD(T) in a triple-zeta basis, and MP2 in that and a quadruple-zeta one, in PySCF (3 atoms): 40 s on 4 vCPUs (AMD EPYC).", "CCSD(T) in a triple-zeta basis, and MP2 in that and a quadruple-zeta one, in PySCF (8 atoms): 1,051 s on 16 vCPUs (Intel Xeon)."]}